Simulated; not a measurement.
{"series": "The size of Sb on a site of Ga in crystals with a gap, at the charge +2", "what_changes": "the host", "about": "These values are gathered from the members' own records, and the series may have further members that aren't given here. A pair of members is compared in the methods that have both. The methods disagree on it if two put it in opposite orders, each by more than any stated margin, and it's otherwise too close to tell if one is within that margin. Signs are counted likewise. A percentage is null where the mean size is within the margin. Agreement between methods doesn't show that they're right.", "quantities": [{"quantity": "the relaxation volume with the Fermi level tied to the conduction band's edge, in Å³", "methods_and_checks": ["Plane-wave PAW DFT, from supercells' stresses, with each method on its own lattice. Against measurements, and as a share of their mean size, HSE06 missed the volumes of 12 dopants in Si, Ge, GaAs and diamond by 20% on average, the pressure shifts of 16 levels in Si, Ge, GaAs and InP by 19%, and the traceless dipoles of 6 defects in Si and diamond by 26%, with every clear sign right. Most of those levels' shifts are largely the band's own. No other host was checked, and so no oxide or nitride."], "members": [{"member": "In0.5Ga0.5As ordered in (001) planes", "HSE06": 51.5, "DD-r²SCAN": 50.5, "r²SCAN": 50.2}, {"member": "crystalline InGaZnO4 with Ga and Zn ordered", "HSE06": 20.0, "DD-r²SCAN": 19.3, "r²SCAN": 19.4}, {"member": "wurtzite GaN", "HSE06": 19.7, "DD-r²SCAN": 19.4, "r²SCAN": 19.6, "HSEsol": 19.0}, {"member": "zinc-blende GaAs", "HSE06": 53.6, "DD-r²SCAN": 52.8, "r²SCAN": 52.5}, {"member": "zinc-blende GaP", "HSE06": 7.0, "DD-r²SCAN": 7.9, "r²SCAN": 8.2}, {"member": "zinc-blende GaSb", "HSE06": 69.3, "DD-r²SCAN": 67.6, "r²SCAN": 67.0}, {"member": "β-Ga2O3", "HSE06": 20.3, "DD-r²SCAN": 19.7, "r²SCAN": 19.9}], "agreement": {"margin": 0.7, "all methods": {"on_each_member's_sign": {"agree": 7, "disagree": 0}, "on_each_pair's_order": {"agree": 18, "disagree": 0, "too_close_to_tell": 3}}, "DD-r²SCAN against HSE06": {"on_each_member's_sign": {"agree": 7, "disagree": 0}, "on_each_pair's_order": {"agree": 18, "disagree": 0, "too_close_to_tell": 3}, "mean_difference": -0.6, "mean_absolute_difference_as_percent_of_the_mean_size": 2.5, "mean_absolute_difference_in_changes_between_members_as_percent_of_their_mean_size": 3.3}, "r²SCAN against HSE06": {"on_each_member's_sign": {"agree": 7, "disagree": 0}, "on_each_pair's_order": {"agree": 18, "disagree": 0, "too_close_to_tell": 3}, "mean_difference": -0.657, "mean_absolute_difference_as_percent_of_the_mean_size": 2.9, "mean_absolute_difference_in_changes_between_members_as_percent_of_their_mean_size": 4.8}}}]}